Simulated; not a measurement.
{"property": "how strain changes a point defect's energies", "host": "In0.5Ga0.5As ordered in (001) planes", "formula": "InGaAs2", "defect": "an interstitial H paired with an interstitial H", "symbol": "H_i–H_i", "method": "Plane-wave PAW DFT, in a supercell of 256 sites with one k-point away from Γ, Gaussian smearing of 0.01 eV and no symmetry, at 0 K and without vibrations, dispersion or spin–orbit coupling. Each charge starts from its own lowest site, structure and spin, which a search of many sites, rebonded shapes and random moves had found in r²SCAN and HSE06, without strain and with an older build. HSE06 relaxed the atoms to 0.005 eV/Å without strain, and to 0.01 at each strain of the series. DD-r²SCAN and r²SCAN each moved the atoms again, without strain. Each method has its own lattice and elastic constants, and its cutoff's middle is 510 eV in HSE06, 570 eV in DD-r²SCAN and 570 eV in r²SCAN. DD-r²SCAN is a dielectric-dependent global hybrid on r²SCAN, whose 8.0% of exact exchange is the inverse of r²SCAN's optical permittivity. Each relaxed cell was searched for lower electronic states. A strained one starts from the unstrained structure and magnetic order, so another form may come lower under strain. Dipoles come from the stress less the perfect supercell's, averaged over the defect's own symmetry.", "known_error": "Against measurements, and as a share of their mean size, HSE06 missed the volumes of 12 dopants in Si, Ge, GaAs and diamond by 20% on average, the pressure shifts of 16 levels in Si, Ge, GaAs and InP by 19%, and the traceless dipoles of 6 defects in Si and diamond by 26%, with every clear sign right. Most of those levels' shifts are largely the band's own. No other host was checked, and so no oxide or nitride.", "definitions": "Strain and stress are positive in tension. The conventional cell's a lies along x and its b in the plane of x and y, and tensors are listed as xx, yy, zz, yz, xz and xy. The elastic dipole is minus the formation energy's slope in the strain, with the atoms' chemical potentials fixed. The relaxation volume is that energy's slope in the pressure, where 1 Å³ is 6.24 meV/GPa. It's the crystal's change of volume at a fixed number of sites. An atom's listed neighbours are only its nearest, and may leave out bonds that are over about a tenth longer. This ordered cell's [1 0 0] is zinc blende's [1 1 0]. Under biaxial strain the crystal is a film on the named plane with a free face, and under uniaxial stress a bar along the named direction with free sides, both by linear elasticity. The values hold only for the printed form and its copies under the host's symmetry. Any form on an unlike site or along an unlike bond wasn't strained, though it can lie close in energy and have slopes of the other sign.", "notes": [], "host_crystal": {"space_group": "P-4m2", "a_b_c_Å": {"HSE06": [4.16, 4.16, 5.926], "DD-r²SCAN": [4.145, 4.145, 5.91], "r²SCAN": [4.153, 4.153, 5.922]}, "volume_per_atom_Å3": {"HSE06": 25.64, "DD-r²SCAN": 25.38, "r²SCAN": 25.54}, "bulk_modulus_GPa": {"HSE06": 64, "DD-r²SCAN": 66, "r²SCAN": 64}, "elastic_constants_in_HSE06_GPa": {"C11": 119, "C12": 24, "C13": 47, "C33": 100, "C44": 47, "C66": 25}, "band_gap_eV": {"HSE06": 0.61, "DD-r²SCAN": 0.67, "r²SCAN": 0.3}, "gap_under_pressure_meV_per_GPa": {"HSE06": 103.5, "DD-r²SCAN": 99.6, "r²SCAN": 96.0}}, "states": [{"charge": 0, "net_spin_μB": 0, "structure_in_HSE06": {"point_group_within_0.04_Å": "-42m", "in_words": "One H lies between the sites, with 1 H at 0.75 Å, 2 As at 2.46 Å, 1 Ga at 2.61 Å and 2 As at 2.91 Å. A second has the same distances.", "nearest_atoms_Å": ["H 0.00 0.00 0.38", "H 0.00 0.00 -0.37", "As -2.12 0.00 1.62", "As 0.00 -2.12 -1.61", "As 0.00 2.12 -1.61", "As 2.12 0.00 1.62", "Ga 0.00 0.00 2.98", "Ga 0.00 0.00 -2.98"]}, "Bader_charges_and_volumes_in_HSE06": "H -0.05 e and 4.8 Å³; H -0.05 e and 4.8 Å³; the perfect host's As -0.83 e and 31.3 Å³; the perfect host's Ga +0.82 e and 17.1 Å³; the perfect host's In +0.84 e and 22.8 Å³", "elastic_dipole_eV": {"HSE06": [2.3, 2.3, 2.6, 0.0, 0.0, 0.0], "DD-r²SCAN": [2.5, 2.5, 2.8, 0.0, 0.0, 0.0], "r²SCAN": [2.4, 2.4, 2.7, 0.0, 0.0, 0.0]}, "relaxation_volume_Å3": {"HSE06": 6.0, "DD-r²SCAN": 6.2, "r²SCAN": 6.3}, "slopes_of_the_formation_energy": {"meV_per_%_of_biaxial_strain": {"(0 0 1)": {"HSE06": -22, "DD-r²SCAN": -23, "r²SCAN": -23}}, "meV_per_%_of_strain_under_uniaxial_stress": {"[1 0 0]": {"HSE06": -11, "DD-r²SCAN": -11, "r²SCAN": -11}}}}], "agreement_of_the_methods": "Each of the defect's volumes and slopes has 3 methods. Of the 3 that aren't close to zero, they agree on every sign, and their range is a median 5% of the largest size.", "series_in_HSE06": {"hydrostatic_pressure": {"volume_change_%": [-1.5, 0.0, 1.5], "pressure_GPa": [1.0, 0.0, -0.92], "band_gap_eV": [0.708, 0.608, 0.509], "charge_0": {"change_in_formation_energy_meV": [36, 0, -35], "mean_distance_from_H_to_its_1_nearest_H_Å": [0.748, 0.748, 0.749]}}, "biaxial_strain_on_(0 0 1)": {"strain_%": [-2.0, -1.0, 0.0, 1.0, 2.0], "stress_GPa": [-2.12, -1.02, 0.0, 0.96, 1.85], "volume_change_per_unit_strain": 1.05, "band_gap_eV": [0.675, 0.645, 0.608, 0.566, 0.484], "charge_0": {"change_in_formation_energy_meV": [47, 23, 0, -21, -41], "mean_distance_from_H_to_its_1_nearest_H_Å": [0.748, 0.748, 0.748, 0.748, 0.748]}}, "uniaxial_stress_along_[1 0 0]": {"strain_%": [-1.0, 0.0, 1.0], "stress_GPa": [-0.99, 0.0, 0.95], "volume_change_per_unit_strain": 0.52, "band_gap_eV": [0.587, 0.608, 0.552], "charge_0": {"change_in_formation_energy_meV": [11, 0, -11], "mean_distance_from_H_to_its_1_nearest_H_Å": [0.748, 0.748, 0.748]}}}, "run_times": ["HSE06 relaxation and search for lower states of the perfect supercell, in the DFT code (256 atoms): 148 s on one H200.", "HSE06 relaxation and search for lower states, in the DFT code (258 atoms): 168 s on one H200.", "HSE06 relaxations and searches for lower states under strain of the perfect supercell, in the DFT code, 3 runs (256 atoms): 276 to 542 s each on one H200.", "HSE06 relaxations and searches for lower states under strain, in the DFT code (258 atoms): 1,137 s on one H200.", "DD-r²SCAN relaxation and search for lower states of the perfect supercell, in the DFT code (256 atoms): 181 s on one H200.", "DD-r²SCAN relaxation and search for lower states, in the DFT code (258 atoms): 215 s on one H200.", "r²SCAN relaxation and search for lower states of the perfect supercell, in the DFT code (256 atoms): 407 s on 32 vCPUs (AMD EPYC).", "r²SCAN relaxation and search for lower states, in the DFT code (258 atoms): 373 s on 32 vCPUs (AMD EPYC)."]}